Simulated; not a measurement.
{"property": "binding of a point defect to a dislocation", "host": "Ta", "host_structure": "bcc", "dislocation": "1/2⟨111⟩ edge dislocation", "burgers_vector": "1/2⟨111⟩, 2.84 Å long", "line": "⟨112⟩", "glide_plane": "{110}", "defect": "P in place of Ta", "series": ["Substitutes for Ta, and its vacancy, at the 1/2⟨111⟩ edge dislocation in Ta, by defect", "P in place of Ta at the dislocations of Ta, by dislocation", "Substitutional P at the 1/2⟨111⟩ edge dislocation in bcc elements, by host"], "definition": "The defect's energy in the perfect crystal less that at its best place found at the core, each over the same cell without it, so that a positive value means attraction. The defect is defined by the atoms added and removed, and may take any shape.", "cell": "A periodic cell of 414 atoms, 8.0 Å long along the line, has two straight dislocations of opposite sign. Each lies 20 Å from the nearest other, and the cell was strained to cancel its mean normal stresses across the line, which leaves shear stresses of up to 0.3 GPa. One dislocation takes the defect.", "method": "Plane-wave PAW DFT in our DFT code, at 0 K, with no vibrations or spin–orbit coupling. Every run has a cutoff of 330 eV (the middle of its fade, and below the program's default for many elements), with our DFT code's larger frozen core for Ta, and Gaussian smearing of 0.25 eV. PBEsol relaxed the structures, at its own lattice. The values in r²SCAN and RPBE are single points on those, scaled to each one's own volume. Each supercell's energy follows our DFT code's search for lower electronic states, magnetic ones included. The reference is a perfect supercell of 216 atoms with the same length along the line. Forces are under 0.02 eV/Å, with the atoms over 11 Å across the line from the defect held, on a 1×1×2 k-mesh that is shifted by a quarter step. Half-shifted meshes of 2×2×8 and 3×3×8 in the two cells, run from the same moments with no new search, change PBEsol's binding by -0.08 eV, which is added to each method's value. They also decide between places within 0.08 eV.", "search": "At the core the learned potential PET-MAD made 47 relaxations, from unlike sites and from random leaps. DFT relaxed 5 structures: the lowest of those and some sites picked for their strain or bonding. The perfect crystal was searched likewise, with 1 in DFT.", "known_errors": "This kind of calculation narrowly missed its check against measurements. r²SCAN gave 9 of 13 bindings within a factor of 1.5 (median error 18%), while H in Al, N in Fe, O in Ta and Ag in Al were 36 to 70% too weak. Differences between like cases had 13 of 16 signs right, but a median error of 53%, where 50% was allowed. That covers only the hosts Al, Fe, Ni, Cu, Ag, Ta and W. In a test with embedded-atom potentials, this cell bound a vacancy 8% more strongly in W and 2% more strongly in Fe than a cell over twice as wide. In 5 DFT repeats, a line at least half as long again changed the binding by 0.015 eV (3%) on average. In 11 random cases, a search twice as wide and from another seed changed none by over 0.03 eV (3%). On nine bindings in Al, Cu, Mo and W, eight of them in smaller cells, r²SCAN in VASP differed by 0.012 eV (2%) on average, and by at most 0.035 eV (9%). On 27 in Al, Nb and Ta it differed by 0.029 eV (4%) on average, and most for Fe, whose moments differed too: by 0.12 eV (14%) in Ta, and by 0.23 eV in Nb, where our DFT code found no binding. In 58 tests of r²SCAN, PBEsol and RPBE on small cells, these settings gave forces within 0.5% of those at 600 eV with the default cores.", "binding_energy_eV": {"PBEsol": 1.47, "r²SCAN": 1.46, "RPBE": 1.4}, "agreement": "All find attraction. They span 0.07 eV, or 5% of their mean size.", "by_place": {"about": "PBEsol's binding at each unlike place that it relaxed, on the relaxations' mesh, plus the finer meshes' change of the best place's binding. So the other rows can be 0.1 eV off.", "columns": ["x from the core's middle (Å)", "y", "the clean site's volume (% over the crystal's)", "nearest atoms", "binding (eV)"], "rows": [[0.9, -0.8, -3.2, "10 Ta at 2.46–3.07 Å", 1.47], [-1.9, -0.7, -3.3, "10 Ta at 2.47–3.02 Å", 1.43], [0.0, -3.4, -3.8, "12 Ta at 2.60–3.21 Å", 0.49], [1.2, 1.7, 11.5, "10 Ta at 2.61–3.16 Å", 0.34], [-14.6, 0.0, -0.3, "14 Ta at 2.73–3.39 Å", 0.0, "between the dislocations"]]}, "structures_in_PBEsol": {"about": "Of the main states. Atoms are given in Å from the guest, with z along the line, and at the core y normal to {110}. The crystal's nearest neighbours are 2.84 Å apart. A Löwdin charge depends on its basis, and suits only a comparison of the two places.", "clean_core": {"atoms_unlike_the_crystal's_by_common_neighbour_analysis_in_8.04_ang_of_line": {"other": 13}}, "at_the_core": {"ang_from_the_core's_middle": 1.2, "side": "the extra half-plane's (compressed)", "clean_site's_Voronoi_volume_percent_over_the_crystal's": -3.2, "nearest_atoms": "10 Ta at 2.46–3.07 Å", "ang_off_its_site": 0.16, "host_atoms_that_moved_over_0.3_bonds": 0, "Lowdin_charge_e": -0.08, "moment_added_to_the_cell_muB": 0.0, "atoms": ["P 0.00 0.00 0.00", "Ta 2.44 0.33 0.00", "Ta -2.45 0.23 -0.27", "Ta -0.90 -2.23 1.19", "Ta 0.86 -2.18 -1.43", "Ta 0.84 0.12 2.68", "Ta 0.63 2.48 1.24", "Ta -0.37 2.47 -1.40", "Ta -0.90 0.11 -2.80", "Ta -1.70 0.18 2.41", "Ta 1.79 -2.16 1.24", "Ta 1.66 0.23 -2.64", "Ta -1.84 -2.25 -1.50", "Ta -2.68 2.63 1.20", "Ta 2.81 2.69 -1.44"]}, "in_the_perfect_crystal": {"nearest_atoms": "14 Ta at 2.80–3.29 Å", "ang_off_its_site": 0.0, "host_atoms_that_moved_over_0.3_bonds": 0, "Lowdin_charge_e": -0.18, "moment_added_to_the_cell_muB": 0.0, "atoms": ["P 0.00 0.00 0.00", "Ta 2.80 -0.01 -0.01", "Ta -0.93 2.28 1.32", "Ta -2.80 0.00 0.01", "Ta 0.93 -2.29 -1.33", "Ta 0.93 2.29 -1.33", "Ta -0.93 -2.29 1.33", "Ta 0.93 0.00 2.66", "Ta -0.93 0.00 -2.66", "Ta 1.89 2.31 1.34", "Ta -1.90 -2.32 -1.35", "Ta 1.90 -2.33 1.35", "Ta -1.90 2.32 -1.35", "Ta 1.89 0.00 -2.69", "Ta -1.90 0.00 2.69"]}}, "run_times": ["PBEsol relaxation of the host alone in the dipole's cell, with a search for lower electronic states, in our DFT code (414 atoms): 88 s on one H200.", "a search of a defect's sites and shapes, with the learned potential PET-MAD, 2 runs (216 to 414 atoms): 83 to 214 s each on 16 vCPUs (AMD EPYC).", "PBEsol relaxation of the defect in the dipole's cell, with a search for lower electronic states, in our DFT code, 5 runs (414 atoms): 87 to 94 s each on one H100.", "PBEsol single point of the host alone in the dipole's cell, on a finer mesh, in our DFT code (414 atoms): 34 s on one H100.", "PBEsol single point of the defect in the dipole's cell, on a finer mesh, in our DFT code, 2 runs (414 atoms): 34 to 40 s each on one H100.", "r²SCAN single point of the defect in the dipole's cell, with a search for lower electronic states, in our DFT code (414 atoms): 126 s on one H100.", "r²SCAN single point of the host alone in the dipole's cell, with a search for lower electronic states, in our DFT code (414 atoms): 118 s on one H100.", "RPBE single point of the defect in the dipole's cell, with a search for lower electronic states, in our DFT code (414 atoms): 79 s on one H100.", "RPBE single point of the host alone in the dipole's cell, with a search for lower electronic states, in our DFT code (414 atoms): 64 s on one H200.", "PBEsol relaxation of the host alone in the perfect supercell, with a search for lower electronic states, in our DFT code (216 atoms): 687 s on 16 vCPUs (AMD EPYC).", "PBEsol relaxation of the defect in the perfect supercell, with a search for lower electronic states, in our DFT code (216 atoms): 32 s on one H100.", "PBEsol single point of the host alone in the perfect supercell, on a finer mesh, in our DFT code (216 atoms): 20 s on one H200.", "PBEsol single point of the defect in the perfect supercell, on a finer mesh, in our DFT code (216 atoms): 25 s on one H100.", "r²SCAN single point of the defect in the perfect supercell, with a search for lower electronic states, in our DFT code (216 atoms): 40 s on one H100.", "r²SCAN single point of the host alone in the perfect supercell, with a search for lower electronic states, in our DFT code (216 atoms): 1,145 s on 16 vCPUs (AMD EPYC).", "RPBE single point of the defect in the perfect supercell, with a search for lower electronic states, in our DFT code (216 atoms): 25 s on one H100.", "RPBE single point of the host alone in the perfect supercell, with a search for lower electronic states, in our DFT code (216 atoms): 814 s on 16 vCPUs (AMD EPYC)."]}